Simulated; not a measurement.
{"step": "RhCl(CO)* → RhCl* + CO*", "face": "RhAl(110)", "method": "r²SCAN+rVV10 single points in two plane-wave PAW programs, our DFT code and VASP 6.6.1 (at 600 eV, mostly on its GW or hard potentials, with real-space projectors and from a rough start in RPBE), on a saddle and the minima on its two sides, as rev-vdW-DF2 made them from a learned potential's path. They share the slab of 64 atoms, the k-mesh and the smearing. Both values are without spin, so that they can be compared. rev-vdW-DF2 found no moment at the saddle, though r²SCAN may have a lower, magnetic state. The minima needn't be the lowest states of the reactants and products, and a star marks what is adsorbed. This tests the programs, and says nothing of the functional's own error.", "bonded": {"before": "Rh to 2 Al and 2 Rh; C to 1 Rh; Cl to 1 Rh", "top": "Rh to 2 Al and 2 Rh; C to 1 Rh; Cl to 1 Rh", "after": "Rh to 2 Al and 2 Rh; C to 1 Rh; Cl to 1 Rh"}, "top_above_the_minimum_before_it_eV": {"our DFT code": 0.843, "VASP": 0.843, "difference": "0.000 eV, 0.0% of their mean size"}, "top_above_the_minimum_after_it_eV": {"our DFT code": 0.211, "VASP": 0.209, "difference": "0.002 eV, 1.0% of their mean size"}, "run_times": ["r²SCAN+rVV10 single point on a slab in our DFT code, with a search for lower electronic states, 3 runs (68 atoms): 104 to 118 s each on 16 vCPUs (AMD EPYC)."]}